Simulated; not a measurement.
{"formula": "Ti6In2N", "space_group": "P-3m1", "property": "phonon-limited electrical resistivity", "method": {"name": "An attempt at harmonic phonons and their coupling to the electrons by linear response in r²SCAN, without spin–orbit coupling, and then at the Boltzmann equation, whose result our own script scales to the converged plasma energy", "program": "dft", "known_error": "In our tests it gave 0.35 to 1.6 times the measured resistivities of 37 compounds, and typically 0.85 times."}, "caution": "Some of these results are doubtful; see the notes after them.", "structure": {"cell": {"a": 5.94, "c": 4.812}, "sites": [["Ti", "6i", 0.1629, 0.8371, 0.2561], ["In", "2d", "1/3", "2/3", 0.7544], ["N", "1a", 0, 0, 0]], "relaxed_in": "r²SCAN", "starting_structure": "a guess, made by putting other elements into another crystal's structure, and relaxing or resizing it with learned potentials"}, "values": {"resistivity_300K_microohm_cm": null}, "ground_state": {"method": "r²SCAN", "program": "dft", "energy_above_hull_meV_per_atom": 0, "magnetic_order": "antiferromagnetic"}, "notes_on_the_results": {"notes": ["No value is given. The ground state has moments, which a run in PBEsol didn't keep, and this calculation is of the crystal without them.", "The run's numbers follow all the same. They may be far off.", "The DFT code relaxed the crystal again in r²SCAN, where its volume is 0.7% smaller. Linear response gave its harmonic phonons and their coupling to the electrons, on a mesh that stands for a supercell 11 Å wide. The electrons' smearing of 0.4 eV, with which the phonons were calculated, can hide a weak charge-density wave. For the sums over the Fermi surface, the phonons and their coupling were interpolated onto a much denser mesh.", "By the Boltzmann equation, phonons give a perfect crystal 230 μΩ cm at 300 K, as the inverse of its mean conductivity. It is 218 in the plane of a and b, and 258 along c.", "Carriers, in r²SCAN: a plasma energy of 2.16 eV, 1.33 states per eV per atom at the Fermi level, and a root mean square speed of 0.15 × 10⁶ m/s. The plasma energy is a root mean square over directions. It is 2.29 in the plane of a and b, and 1.87 along c. The density of states is averaged over much less than 0.1 eV, and a mean over that range differs from it.", "Scattering: λ = 1.18, and λ_tr = 1.14 with each collision counted by how much it turns the current. Half of λ_tr comes from phonons under 19.0 meV. The lifetime, by Drude's formula, is 4.55 fs.", "In μΩ cm, the resistivity is 1207 λ_tr over the square of the plasma energy in eV, times 0.94 for how fully 300 K excites the phonons, and times 0.83 for the rest: the current favours the states that scatter least, and the bands change within kT of the Fermi level. With only the temperature and the phonons' excitation changed, as in Ziman's formula, it rises by 0.372% per K at 300 K, and falls to 32.4 μΩ cm at 77 K, where that formula errs high. Half of the resistivity at 77 K comes from phonons under 14.9 meV.", "The mean free path, weighted by the current, is 0.952 nm. That is so short that a real crystal's resistivity would begin to saturate, below this value. A square wire 8 nm wide along a, the best of three directions at right angles, would have 235 μΩ cm, if its walls scatter every electron diffusely. Wires in other directions may differ: in our two tests on cubic metals, they gave up to 7% more in NiAl, and about twice as much in ReO₃.", "By Drude's formula, the resistivity is scaled from the plasma energy on the Fermi surface's mesh to the converged one. The mean free path isn't scaled, and its change with the mesh isn't given. With an eighth of the points on the mesh for the Fermi surface, the resistivity comes out within 1%, and the wire's differs by 1%. The density of states on the mesh for the Fermi surface is 5% above the converged one, so λ is probably about as much too high. The figure that is given for the states at the Fermi level is the converged one, and not the mesh's. The phonons' own mesh wasn't refined. The phonons were calculated directly at none of the wavevectors that would double the primitive cell, so an instability there could be missed.", "The Fermi level lies on a narrow peak, where the density of states is 28% above its mean over about 0.2 eV either way. The smeared phonons don't feel that peak, and scattering would wash it out, so λ may be too high. Spin fluctuations are left out, and if they are strong here they would add to the resistivity.", "The remaining notes are on the crystal's structure and ground state.", "DFT often gives a metal weak moments that the real one lacks, so this one's may not be real.", "In its magnetic order, a distortion strains the crystal by up to 2.0% and shifts atoms by up to 0.08 Å, which is averaged out in the structure that is given."]}, "run_times": {"this_property": ["r²SCAN single point, 2 runs (9 atoms): 4 s (80 k-points) and 20 s (825 k-points) on 4 vCPUs (AMD EPYC).", "r²SCAN relaxation (9 atoms, 384 k-points, 6 steps): 10 s on 16 vCPUs (AMD EPYC).", "r²SCAN DFPT electron–phonon coupling with its ground state, Boltzmann resistivity and Eliashberg equations (9 atoms, 243 k-points, 9-point q-mesh, 4,608-point fine k- and q-mesh): 59 min on 60 vCPUs (AMD EPYC).", "Together these used 59 vCPU-hours."]}}